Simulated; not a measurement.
{"formula": "FrLi3Te2", "space_group": "C2/m", "property": "effective masses", "method": {"name": "r²SCAN+rVV10 without spin–orbit coupling or phonons, as the bare bands' conductivity masses, averaged over each edge's carriers at 300 K", "program": "The DFT code and BoltzTraP2 26.3.1", "known_error": "In our tests against HSE06 with spin–orbit coupling, r²SCAN's mean masses were 8% off for the electrons of 12 semiconductors and 13% off for the holes of nine, which were mostly too light."}, "notes": ["A carrier's mass is the harmonic mean over directions.", "The distance to the next band is the least at one k-point, among the states within 0.1 eV of the edge.", "Spin–orbit coupling on its heavy atoms can change the masses markedly.", "The remaining notes are on the crystal's structure and ground state.", "Nearly all the compounds of Fr from which the hull is built are copies of like elements' compounds, so a missing competing phase is likelier than usual.", "The gap in r²SCAN+rVV10 is typically 20 to 30% too narrow, by our tests.", "With spin–orbit coupling a gap in r²SCAN+rVV10 is usually too narrow, so it needn't be nearer the real one than the gap without."], "structure": {"cell": {"a": 18.112, "b": 4.704, "c": 9.268, "beta": 112.41}, "sites": [["Fr", "4i", 0.1328, 0, 0.042], ["Li", "4i", 0.0657, 0, 0.3994], ["Li", "4i", 0.3097, 0, 0.5355], ["Li", "4i", 0.407, 0, 0.3775], ["Te", "4i", 0.1954, 0, 0.6652], ["Te", "4i", 0.4736, 0, 0.7329]], "relaxed_in": "r²SCAN+rVV10", "starting_structure": "a guess, made by putting other elements into another crystal's structure, with its cell estimated from like compounds, by learned potentials and a fit to DFT's volumes"}, "values": {"electron_mass_mₑ": 0.56, "electron_masses_by_direction_mₑ": {"at 21° from c": 0.49, "at 13° from [101]": 0.58, "along b": 0.63}, "electron_density_of_states_mass_mₑ": 0.51, "effective_density_of_conduction_states_at_300_K_per_cm3": 9.1e+18, "conduction_bottom_at": "Γ", "distance_to_the_next_conduction_band_eV": 0.51, "hole_mass_mₑ": 1.1, "hole_masses_by_direction_mₑ": {"at 3° from the normal to the ab plane": 0.52, "along b": 2.3, "at 3° from a": 2.8}, "hole_density_of_states_mass_mₑ": 1.7, "effective_density_of_valence_states_at_300_K_per_cm3": 5.5e+19, "valence_top_at": "Γ", "distance_to_the_next_valence_band_eV": 0.03}, "ground_state": {"method": "r²SCAN+rVV10", "program": "dft", "energy_above_hull_meV_per_atom": 18, "magnetic_order": "none"}, "run_times": {"this_property": ["r²SCAN+rVV10 single point with band energies, 6 runs (12 atoms, 24 k-points): from 19 s (bands at 50 k-points) to 62 s (bands at 288 k-points) on 16 vCPUs (Intel Xeon), summing to 3.7 min.", "BoltzTraP2, band interpolation and Boltzmann transport (12 atoms, 7 bands, 692 irreducible k-points): 25 s on 4 vCPUs (AMD EPYC).", "Together these used 61 vCPU-minutes."]}}